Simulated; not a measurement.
{"material": "P2₁/m ZrTe₃(10-1) on P6₃cm YInO₃(11-20)", "family": "metals on semiconductors and insulators", "design": {"substrate": "YInO3", "film": "ZrTe3", "fit": 1}, "method": "One abrupt interface between two stoichiometric slabs in vacuum, at 0 K, with the film strained to the substrate. Indices are on the axes of each space group's standard setting. Each crystal was relaxed beforehand in r²SCAN+rVV10 in VASP. The learned potential PET-MAD ranked its faces and endings, and with D3 chose the arrangement, and but for magnetic metals and some other magnets set the film's thinning and inner displacements and each slab's far face, which DFT holds as they are. r²SCAN+rVV10 in our DFT code (PAW, 480 eV, dipole correction) relaxed up to 6 Å on each side of the interface, and the same atoms of each slab alone, for up to three pairs of endings. The values are those of the pair with the highest work of separation less the cost of its two cuts, which is the potential's less what the bare slabs gain in DFT. Band edges are those of the unstrained bulk crystals in HSE06, plus any spin–orbit shift from r²SCAN in VASP, lined up by the atoms' potentials in each slab's middle, and followed to the interface along any field there.", "check_against_measurements": {"summary": "The barriers were compared with published measurements on 249 pairs, whatever face was measured and with a pair's two barriers related by its measured gap, and were 0.45 eV off for electrons and 0.53 for holes (root mean square), with the largest misses on wide gaps. Their differences between two substrates under one metal beat predicting none, though for electrons only narrowly without the gaps of over 5 eV, but those between two metals on one substrate didn't: they were 0.44 eV off against 0.38, though 70% of those measured at 0.2 eV or more had the right sign. The works were compared with those of 62 pairs, mostly from liquid drops on ceramics or glass and then raised by 28% (the median by which the solid metals' calculated surface energies exceed their liquids' measured surface tensions), and were 0.76 J/m² too high on average, most of all on nitrides, SiC and diamond, and their differences were worse than predicting none (1.04 against 0.54 J/m²). The dipole is unchecked. Where two metals' barriers were calculated to differ by 0.65 eV or more, the measured difference was typically a third of that, so a ranking of metals is the calculation's, and may not hold in real contacts. The 25 electron barriers that were calculated at 0.6 eV or less, with 1.5 eV or more for holes, were 0.5 eV too low on average. About a fifth of the library was added after this comparison: most of its magnets, ordered alloys and semimetals, every crystal of over 24 atoms, and those with Pr, Nd or a noble gas. Eleven electron barriers with those metals, seven of them Cr's, were then 0.77 eV off, or 0.43 without Cr on BN, which was 2.2 eV too low. Three more were stopped unfinished.", "properties": {"electron barrier": {"bar": "missed, with an error in a change of substrate of 0.63 eV, against a bar of 0.40 and 1.31 for predicting no change", "least_change_taken_as_resolved": "0.65 eV"}, "hole barrier": {"bar": "missed, with an error in a change of substrate of 0.80 eV, against a bar of 0.40 and 1.71 for predicting no change", "least_change_taken_as_resolved": "0.8 eV"}}, "failed": {"a barrier's change between two metals on one substrate": "an error of 0.44 eV, against a bar of 0.40 and 0.38 for predicting no change", "work of separation": "an error in a change of 1.04 J/m², against a bar of 0.45 and 0.54 for predicting no change"}}, "known_limit": "Against measurements of liquid metals on crystals with a gap, this method's works of separation did worse than predicting no change. They are those of ideal, clean faces, and can be many times the measured ones, above all on diamond, SiC and nitrides.", "warnings": ["Only those faces of YInO₃ that have small cells were tried, so it may have one of lower energy.", "Nothing tests how far the two crystals would react in time, or whether this interface could be grown. Other faces, endings or oxygen contents can give very different values."], "substrate": {"formula": "YInO3", "space_group": "P6_3cm", "lattice_lengths_A": [6.275, 6.275, 12.263], "face": "(11-20)", "cells_in_the_ending": 1, "outer_planes_before_relaxing": "In₃O₅, O at 0.4 Å, Y₆O₆ at 1.2 Å, In₃O₅ at 2.2 Å", "on_the_relaxed_bare_face": "each element's outermost atom lies at a depth of 0.0 Å for O, 0.2 Å for In and 1.2 Å for Y", "hse06_gap_eV": 3.57, "r2scan_rvv10_gap_without_spin_orbit_coupling_eV": 2.59, "spin_orbit_coupling_included": true, "bare_ionisation_energy_eV": 6.85, "bare_electron_affinity_eV": 3.27}, "film": {"formula": "ZrTe3", "space_group": "P2_1/m", "lattice_lengths_A": [5.916, 3.972, 10.22], "face": "(10-1)", "cells_in_the_ending": 1, "outer_planes_before_relaxing": "Te₃, Zr at 0.9 Å, Zr at 2.2 Å, Te₃ at 2.9 Å", "on_the_relaxed_bare_face": "each element's outermost atom lies at a depth of 0.0 Å for Te and 1.0 Å for Zr", "note": "The lattice lengths are the unstrained crystal's, and the bare levels the strained film's.", "bare_work_function_eV": 4.63}, "fit": "3 cells of ZrTe₃(10-1) on 1 of YInO₃(11-20), with [101] along [1-100], in 133.3 Å² and 252 atoms; the film is strained by +2.9% and −2.1% in the plane and +0.4% along its normal", "values": {"electron_barrier_eV": 0.79, "hole_barrier_eV": 2.78, "work_of_separation_J_per_m2": 0.73, "shortest_distance_across_A": 2.01, "interface_dipole_eV": 0.56}, "standard_errors": {}, "definitions": {"electron_barrier_eV": "The substrate's conduction edge less the Fermi level.", "hole_barrier_eV": "The Fermi level less the substrate's valence edge.", "work_of_separation_J_per_m2": "The energy to part the interface into two relaxed slabs, with the film still strained.", "shortest_distance_across_A": "The shortest distance between an atom of the substrate and one of the film.", "interface_dipole_eV": "How far joining raises the film's levels against the substrate's, from where a common vacuum level puts them."}, "search": ["the learned potential PET-MAD, with D3's dispersion, relaxed 32 placings, and has a work of separation of 0.77 J/m² for this one", "YInO₃ ends, before relaxing and in one cell of its face, in In₃O₅, O at 0.4 Å, Y₆O₆ at 1.2 Å, In₃O₅ at 2.2 Å", "ZrTe₃ ends, before relaxing and in one cell of its face, in Te₃, Zr at 0.9 Å, Zr at 2.2 Å, Te₃ at 2.9 Å"], "other_endings": [], "bonding": "shortest distance across 2.01 Å (Zr–O, the film's atom first); contacts within 1.17 times their covalent radii and 0.7 Å of both atoms' shortest: Zr–O 1.5 per nm² at 2.01–2.14 Å, Te–In 3.0 per nm² at 2.82–3.24 Å, Te–Y 3.0 per nm² at 3.32–3.63 Å", "structure": {"cell_A": [[10.869, 0.0, 0.0], [0.0, 12.263, 0.0], [0.0, 0.0, 48.0]], "symbols": "O O O In In In O O O Y Y Y Y Y Y O O O O O O O O O In In In O O O O O O In In In O O O Y Y Y Y Y Y O O O O O O O O O In In In O O O O O O In In In O O O Y Y Y Y Y Y O O O O O O O O O In In In O O O O O O In In In O O O Y Y Y Y Y Y O O O O O O O O O In In In O O O O O O In In In O O O Y Y Y Y Y Y O O O O O O O O O In In In O O O O O O In In In O O O Y Y Y Y Y Y O O O O O O O O O In In In O O O Te Te Te Zr Zr Te Te Te Te Te Te Zr Zr Te Te Te Te Te Te Zr Zr Te Te Te Te Te Te Zr Zr Te Te Te Te Te Te Zr Zr Te Te Te Te Te Te Zr Zr Te Te Te Te Te Te Zr Zr Te Te Te Te Te Te Zr Zr Te Te Te Te Te Te Zr Zr Te Te Te", "substrate_atoms": 180, "positions_from_the_learned_potential_A": [[0.0, 7.45, 7.1], [7.38, 11.36, 7.25], [3.5, 11.36, 7.25], [0.0, 9.47, 7.36], [7.25, 9.35, 7.36], [3.63, 9.35, 7.36], [7.14, 7.33, 7.28], [3.74, 7.34, 7.28], [0.0, 11.48, 7.39], [5.44, 12.05, 8.41], [5.44, 6.12, 8.33], [1.85, 0.36, 8.36], [9.1, 6.65, 8.37], [9.02, 0.36, 8.36], [1.78, 6.65, 8.37], [5.44, 3.82, 8.31], [5.44, 9.69, 8.41], [1.82, 2.72, 8.28], [9.07, 9.06, 8.41], [9.05, 2.72, 8.28], [1.81, 9.06, 8.41], [0.0, 5.35, 9.08], [3.85, 1.12, 9.23], [7.02, 1.12, 9.23], [3.62, 3.26, 9.18], [7.25, 3.26, 9.18], [0.0, 3.21, 9.18], [3.39, 5.39, 9.36], [7.48, 5.39, 9.36], [0.0, 1.06, 9.5], [5.44, 7.25, 10.22], [2.0, 11.48, 10.31], [8.87, 11.48, 10.31], [5.44, 9.35, 10.47], [1.82, 9.41, 10.46], [9.05, 9.41, 10.46], [1.63, 7.3, 10.49], [9.24, 7.3, 10.49], [5.44, 11.43, 10.6], [0.0, 12.23, 11.43], [0.0, 6.01, 11.42], [7.24, 0.44, 11.42], [3.61, 6.46, 11.42], [3.63, 0.44, 11.42], [7.26, 6.46, 11.42], [0.0, 3.62, 11.36], [0.0, 9.81, 11.44], [7.25, 2.94, 11.37], [3.62, 9.0, 11.44], [3.62, 2.94, 11.37], [7.25, 9.0, 11.44], [5.43, 5.33, 12.28], [9.21, 1.15, 12.37], [1.66, 1.15, 12.37], [9.06, 3.25, 12.46], [1.81, 3.25, 12.46], [5.43, 3.25, 12.46], [8.9, 5.33, 12.55], [1.97, 5.33, 12.55], [5.43, 1.15, 12.63], [0.0, 7.28, 13.33], [7.4, 11.46, 13.41], [3.46, 11.46, 13.41], [0.0, 9.38, 13.51], [7.25, 9.38, 13.51], [3.62, 9.38, 13.51], [7.1, 7.28, 13.59], [3.77, 7.28, 13.59], [0.0, 11.46, 13.69], [5.43, 12.2, 14.55], [5.43, 6.07, 14.55], [1.81, 0.37, 14.55], [9.06, 6.51, 14.55], [9.06, 0.37, 14.55], [1.81, 6.51, 14.55], [5.43, 3.65, 14.55], [5.43, 9.78, 14.55], [1.81, 2.91, 14.55], [9.06, 9.04, 14.55], [9.06, 2.91, 14.55], [1.81, 9.04, 14.55], [0.0, 5.33, 15.41], [3.77, 1.15, 15.51], [7.1, 1.15, 15.51], [3.62, 3.25, 15.6], [7.25, 3.25, 15.6], [0.0, 3.25, 15.6], [3.46, 5.33, 15.69], [7.4, 5.33, 15.69], [0.0, 1.15, 15.77], [5.43, 7.28, 16.47], [1.97, 11.46, 16.55], [8.9, 11.46, 16.55], [5.43, 9.38, 16.64], [1.81, 9.38, 16.64], [9.06, 9.38, 16.64], [1.66, 7.28, 16.73], [9.21, 7.28, 16.73], [5.43, 11.46, 16.83], [0.0, 12.2, 17.69], [0.0, 6.07, 17.69], [7.25, 0.37, 17.69], [3.62, 6.51, 17.69], [3.62, 0.37, 17.69], [7.25, 6.51, 17.69], [0.0, 3.65, 17.69], [0.0, 9.78, 17.69], [7.25, 2.91, 17.69], [3.62, 9.04, 17.69], [3.62, 2.91, 17.69], [7.25, 9.04, 17.69], [5.43, 5.33, 18.55], [9.21, 1.15, 18.65], [1.66, 1.15, 18.65], [9.06, 3.25, 18.74], [1.81, 3.25, 18.74], [5.43, 3.25, 18.74], [8.9, 5.33, 18.83], [1.97, 5.33, 18.83], [5.43, 1.15, 18.91], [0.0, 7.28, 19.61], [7.4, 11.46, 19.69], [3.46, 11.46, 19.69], [0.0, 9.38, 19.78], [7.25, 9.38, 19.78], [3.62, 9.38, 19.78], [7.09, 7.29, 19.87], [3.77, 7.29, 19.88], [0.0, 11.46, 19.95], [5.43, 12.16, 20.8], [5.43, 6.09, 20.82], [1.82, 0.35, 20.79], [9.06, 6.56, 20.79], [9.05, 0.34, 20.79], [1.81, 6.55, 20.81], [5.43, 3.67, 20.81], [5.44, 9.76, 20.9], [1.84, 2.89, 20.83], [9.06, 9.06, 20.86], [9.06, 2.89, 20.82], [1.81, 9.07, 20.84], [10.86, 5.29, 21.65], [3.79, 1.16, 21.78], [7.07, 1.16, 21.75], [3.65, 3.27, 21.85], [7.24, 3.27, 21.8], [0.02, 3.2, 21.81], [3.44, 5.35, 21.99], [7.42, 5.35, 21.93], [10.86, 1.1, 21.99], [5.45, 7.16, 22.8], [2.05, 11.51, 22.83], [8.79, 11.48, 22.82], [5.46, 9.36, 23.05], [1.79, 9.41, 22.99], [9.07, 9.39, 23.02], [1.56, 7.28, 22.98], [9.27, 7.27, 22.99], [5.44, 11.51, 23.22], [0.0, 12.22, 23.86], [10.86, 5.91, 23.81], [7.25, 0.45, 23.83], [3.52, 6.63, 23.9], [3.59, 0.42, 23.87], [7.33, 6.53, 23.85], [0.06, 3.53, 23.89], [10.87, 9.94, 23.91], [7.16, 2.89, 23.86], [3.61, 8.92, 23.84], [3.86, 2.89, 23.91], [7.27, 8.9, 24.0], [5.42, 5.51, 25.3], [9.17, 1.1, 24.8], [1.68, 1.2, 24.79], [9.09, 3.13, 24.88], [1.95, 3.25, 24.92], [5.55, 3.4, 25.07], [8.88, 5.19, 24.8], [1.94, 5.32, 24.87], [5.61, 1.3, 25.6], [9.42, 1.41, 40.9], [1.61, 3.47, 40.69], [5.65, 1.41, 40.88], [7.58, 3.46, 39.87], [0.7, 1.42, 38.72], [2.8, 3.46, 38.21], [6.24, 1.42, 38.16], [9.65, 3.46, 37.73], [0.92, 1.42, 35.56], [4.12, 3.48, 35.28], [7.76, 1.4, 35.28], [9.81, 3.46, 34.66], [3.13, 1.41, 33.33], [5.18, 3.47, 32.71], [8.81, 1.4, 32.71], [1.15, 3.45, 32.43], [3.29, 1.37, 30.23], [6.37, 3.25, 29.35], [10.1, 1.43, 29.83], [1.33, 3.47, 29.38], [5.37, 1.07, 27.57], [7.91, 4.16, 27.27], [0.42, 1.41, 27.35], [3.47, 3.38, 27.3], [9.42, 5.5, 40.9], [1.61, 7.55, 40.69], [5.65, 5.5, 40.88], [7.58, 7.55, 39.87], [0.7, 5.5, 38.72], [2.8, 7.55, 38.21], [6.24, 5.51, 38.16], [9.65, 7.55, 37.73], [0.92, 5.51, 35.56], [4.12, 7.57, 35.28], [7.76, 5.49, 35.28], [9.81, 7.54, 34.66], [3.13, 5.5, 33.33], [5.18, 7.56, 32.71], [8.81, 5.49, 32.71], [1.15, 7.54, 32.43], [3.34, 5.54, 30.22], [6.73, 7.35, 29.45], [10.16, 5.55, 29.83], [1.38, 7.57, 29.3], [5.42, 5.66, 27.41], [7.41, 7.98, 26.81], [0.54, 5.54, 27.35], [3.43, 7.72, 27.06], [9.42, 9.59, 40.9], [1.61, 11.64, 40.69], [5.65, 9.59, 40.88], [7.58, 11.63, 39.87], [0.7, 9.59, 38.72], [2.8, 11.64, 38.21], [6.24, 9.59, 38.16], [9.65, 11.63, 37.73], [0.92, 9.59, 35.56], [4.12, 11.65, 35.28], [7.76, 9.58, 35.28], [9.81, 11.63, 34.66], [3.13, 9.59, 33.33], [5.18, 11.64, 32.71], [8.81, 9.58, 32.71], [1.15, 11.63, 32.43], [3.32, 9.59, 30.25], [6.55, 11.64, 29.81], [10.14, 9.58, 29.85], [1.32, 11.61, 29.28], [5.44, 9.64, 28.07], [7.65, 11.54, 27.25], [0.31, 9.57, 27.32], [3.39, 11.4, 27.0]], "relaxed_positions_A": [[0.0, 7.45, 7.1], [7.38, 11.36, 7.25], [3.5, 11.36, 7.25], [0.0, 9.47, 7.36], [7.25, 9.35, 7.36], [3.63, 9.35, 7.36], [7.14, 7.33, 7.28], [3.74, 7.34, 7.28], [0.0, 11.48, 7.39], [5.44, 12.05, 8.41], [5.44, 6.12, 8.33], [1.85, 0.36, 8.36], [9.1, 6.65, 8.37], [9.02, 0.36, 8.36], [1.78, 6.65, 8.37], [5.44, 3.82, 8.31], [5.44, 9.69, 8.41], [1.82, 2.72, 8.28], [9.07, 9.06, 8.41], [9.05, 2.72, 8.28], [1.81, 9.06, 8.41], [0.0, 5.35, 9.08], [3.85, 1.12, 9.23], [7.02, 1.12, 9.23], [3.62, 3.26, 9.18], [7.25, 3.26, 9.18], [0.0, 3.21, 9.18], [3.39, 5.39, 9.36], [7.48, 5.39, 9.36], [0.0, 1.06, 9.5], [5.44, 7.25, 10.22], [2.0, 11.48, 10.31], [8.87, 11.48, 10.31], [5.44, 9.35, 10.47], [1.82, 9.41, 10.46], [9.05, 9.41, 10.46], [1.63, 7.3, 10.49], [9.24, 7.3, 10.49], [5.44, 11.43, 10.6], [0.0, 12.23, 11.43], [0.0, 6.01, 11.42], [7.24, 0.44, 11.42], [3.61, 6.46, 11.42], [3.63, 0.44, 11.42], [7.26, 6.46, 11.42], [0.0, 3.62, 11.36], [0.0, 9.81, 11.44], [7.25, 2.94, 11.37], [3.62, 9.0, 11.44], [3.62, 2.94, 11.37], [7.25, 9.0, 11.44], [5.43, 5.33, 12.28], [9.21, 1.15, 12.37], [1.66, 1.15, 12.37], [9.06, 3.25, 12.46], [1.81, 3.25, 12.46], [5.43, 3.25, 12.46], [8.9, 5.33, 12.55], [1.97, 5.33, 12.55], [5.43, 1.15, 12.63], [0.0, 7.28, 13.33], [7.4, 11.46, 13.41], [3.46, 11.46, 13.41], [0.0, 9.38, 13.51], [7.25, 9.38, 13.51], [3.62, 9.38, 13.51], [7.1, 7.28, 13.59], [3.77, 7.28, 13.59], [0.0, 11.46, 13.69], [5.43, 12.2, 14.55], [5.43, 6.07, 14.55], [1.81, 0.37, 14.55], [9.06, 6.51, 14.55], [9.06, 0.37, 14.55], [1.81, 6.51, 14.55], [5.43, 3.65, 14.55], [5.43, 9.78, 14.55], [1.81, 2.91, 14.55], [9.06, 9.04, 14.55], [9.06, 2.91, 14.55], [1.81, 9.04, 14.55], [0.0, 5.33, 15.41], [3.77, 1.15, 15.51], [7.1, 1.15, 15.51], [3.62, 3.25, 15.6], [7.25, 3.25, 15.6], [0.0, 3.25, 15.6], [3.46, 5.33, 15.69], [7.4, 5.33, 15.69], [0.0, 1.15, 15.77], [5.43, 7.28, 16.47], [1.97, 11.46, 16.55], [8.9, 11.46, 16.55], [5.43, 9.38, 16.64], [1.81, 9.38, 16.64], [9.06, 9.38, 16.64], [1.66, 7.28, 16.73], [9.21, 7.28, 16.73], [5.43, 11.46, 16.83], [0.0, 12.2, 17.69], [0.0, 6.07, 17.69], [7.25, 0.37, 17.69], [3.62, 6.51, 17.69], [3.62, 0.37, 17.69], [7.25, 6.51, 17.69], [0.0, 3.65, 17.69], [0.0, 9.78, 17.69], [7.25, 2.91, 17.69], [3.62, 9.04, 17.69], [3.62, 2.91, 17.69], [7.25, 9.04, 17.69], [5.43, 5.33, 18.55], [9.21, 1.15, 18.65], [1.66, 1.15, 18.65], [9.06, 3.25, 18.74], [1.81, 3.25, 18.74], [5.43, 3.25, 18.74], [8.9, 5.33, 18.83], [1.97, 5.33, 18.83], [5.43, 1.15, 18.91], [0.0, 7.28, 19.61], [7.4, 11.46, 19.69], [3.46, 11.46, 19.69], [0.0, 9.38, 19.78], [7.25, 9.38, 19.78], [3.62, 9.38, 19.78], [7.09, 7.29, 19.85], [3.77, 7.29, 19.86], [0.0, 11.46, 19.94], [5.43, 12.16, 20.82], [5.43, 6.1, 20.83], [1.83, 0.35, 20.8], [9.06, 6.56, 20.81], [9.05, 0.34, 20.8], [1.81, 6.55, 20.82], [5.44, 3.69, 20.8], [5.44, 9.76, 20.89], [1.84, 2.89, 20.82], [9.06, 9.06, 20.85], [9.06, 2.88, 20.82], [1.81, 9.07, 20.83], [10.86, 5.29, 21.65], [3.79, 1.17, 21.76], [7.07, 1.17, 21.74], [3.65, 3.28, 21.84], [7.24, 3.28, 21.82], [0.01, 3.21, 21.82], [3.44, 5.36, 21.97], [7.41, 5.36, 21.94], [10.86, 1.1, 21.98], [5.45, 7.17, 22.79], [2.07, 11.52, 22.81], [8.78, 11.49, 22.8], [5.46, 9.36, 23.05], [1.79, 9.42, 22.99], [9.06, 9.4, 23.03], [1.56, 7.29, 22.96], [9.26, 7.28, 22.98], [5.44, 11.52, 23.18], [0.01, 12.24, 23.86], [10.85, 5.92, 23.82], [7.24, 0.46, 23.84], [3.52, 6.62, 23.91], [3.61, 0.44, 23.88], [7.32, 6.54, 23.88], [0.07, 3.54, 23.89], [10.87, 9.97, 23.89], [7.15, 2.89, 23.87], [3.61, 8.92, 23.83], [3.86, 2.91, 23.89], [7.26, 8.9, 23.99], [5.42, 5.53, 25.27], [9.17, 1.11, 24.77], [1.68, 1.2, 24.77], [9.09, 3.14, 24.89], [1.96, 3.26, 24.93], [5.54, 3.4, 25.08], [8.87, 5.19, 24.77], [1.93, 5.33, 24.85], [5.55, 1.25, 25.51], [9.45, 1.37, 40.93], [1.64, 3.42, 40.72], [5.68, 1.37, 40.92], [7.62, 3.42, 39.9], [0.74, 1.38, 38.76], [2.83, 3.42, 38.24], [6.28, 1.38, 38.2], [9.68, 3.42, 37.76], [0.95, 1.38, 35.6], [4.16, 3.44, 35.31], [7.79, 1.36, 35.32], [9.84, 3.42, 34.7], [3.16, 1.37, 33.37], [5.22, 3.43, 32.75], [8.85, 1.36, 32.75], [1.19, 3.41, 32.46], [3.33, 1.33, 30.24], [6.43, 3.08, 29.41], [10.15, 1.38, 29.85], [1.38, 3.42, 29.41], [5.42, 1.04, 27.51], [7.82, 4.07, 27.28], [0.43, 1.37, 27.37], [3.51, 3.36, 27.29], [9.45, 5.46, 40.93], [1.64, 7.51, 40.72], [5.68, 5.46, 40.92], [7.62, 7.51, 39.9], [0.74, 5.46, 38.76], [2.83, 7.51, 38.24], [6.28, 5.47, 38.2], [9.68, 7.51, 37.76], [0.95, 5.47, 35.6], [4.16, 7.53, 35.31], [7.79, 5.45, 35.32], [9.84, 7.5, 34.7], [3.16, 5.46, 33.37], [5.22, 7.52, 32.75], [8.85, 5.45, 32.75], [1.19, 7.5, 32.46], [3.37, 5.51, 30.21], [6.67, 7.28, 29.49], [10.16, 5.48, 29.83], [1.38, 7.52, 29.35], [5.38, 5.67, 27.41], [7.49, 7.97, 26.92], [0.53, 5.48, 27.35], [3.4, 7.7, 27.05], [9.45, 9.55, 40.93], [1.64, 11.6, 40.72], [5.68, 9.55, 40.92], [7.62, 11.59, 39.9], [0.74, 9.55, 38.76], [2.83, 11.6, 38.24], [6.28, 9.55, 38.2], [9.68, 11.59, 37.76], [0.95, 9.55, 35.6], [4.16, 11.61, 35.31], [7.79, 9.53, 35.32], [9.84, 11.59, 34.7], [3.16, 9.55, 33.37], [5.22, 11.6, 32.75], [8.85, 9.53, 32.75], [1.19, 11.58, 32.46], [3.34, 9.54, 30.27], [6.59, 11.5, 29.79], [10.16, 9.55, 29.87], [1.37, 11.56, 29.34], [5.4, 9.6, 28.05], [7.72, 11.6, 27.25], [0.35, 9.53, 27.35], [3.4, 11.4, 26.98]], "largest_force_eV_per_A": 0.073}, "run_times": ["structure search with the learned potential PET-MAD and D3 (252 atoms): 756 s on 16 vCPUs (AMD EPYC).", "r²SCAN+rVV10 potentials and edges of a bulk crystal in our DFT code (30 atoms): 14 s on 16 vCPUs (Intel Xeon).", "HSE06 band edges of a bulk crystal in our DFT code (30 atoms): 16 s on 60 vCPUs (AMD EPYC).", "r²SCAN+rVV10 relaxation of a slab in our DFT code, 3 runs (72 to 252 atoms): 141 to 3,008 s each on 16 vCPUs (Intel Xeon).", "r²SCAN+rVV10 single point of a slab in our DFT code, 2 runs (180 to 252 atoms): 153 to 688 s each on 60 vCPUs (Intel Xeon).", "r²SCAN+rVV10 single point of a slab in our DFT code (72 atoms): 190 s on 16 vCPUs (Intel Xeon)."]}